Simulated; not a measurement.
{"series": "Ru in silicides, between the sites", "what_changes": "the host", "about": "These values are gathered from the members' own records, and the series may have further members that aren't given here. A pair of members is compared in the methods that have both. The methods disagree on it if two put it in opposite orders, each by more than any stated margin, and it's otherwise too close to tell if one is within that margin. Signs are counted likewise. A percentage is null where the mean size is within the margin. Agreement between methods doesn't show that they're right.", "quantities": [{"quantity": "the solution energy from the guest's element, in eV", "methods_and_checks": [{"for": ["C49 TiSi₂", "TiSi", "TiSi₂", "Ti₅Si₃", "CoSi₂", "NiSi", "NiSi₂", "Ni₂Si", "Ni₃Si", "ZrSi₂", "NbSi₂", "MoSi₂", "Mo₃Si", "RhSi", "Pd₂Si", "TaSi₂", "WSi₂", "IrSi"], "about": "Calculated in the DFT code at 0 K, at r²SCAN's structures, which began from a learned potential's search. The other methods are single points. These solution energies haven't been checked against measurements."}, {"for": ["VSi₂", "CoSi"], "about": "The other methods are single points. These solution energies haven't been checked against measurements."}], "members": [{"member": "C49 TiSi₂", "r²SCAN": 0.79, "PBEsol": 1.16, "RPBE": 0.74, "optB86b-vdW": 1.0}, {"member": "TiSi", "r²SCAN": 3.42, "PBEsol": 3.49, "RPBE": 3.19, "optB86b-vdW": 3.41}, {"member": "TiSi₂", "r²SCAN": 2.26, "PBEsol": 2.65, "RPBE": 2.24, "optB86b-vdW": 2.37}, {"member": "Ti₅Si₃", "r²SCAN": 1.08, "PBEsol": 1.11, "RPBE": 1.11, "optB86b-vdW": 1.02}, {"member": "VSi₂"}, {"member": "CoSi"}, {"member": "CoSi₂", "r²SCAN": -0.45, "PBEsol": -0.55, "RPBE": -0.41, "optB86b-vdW": -0.31}, {"member": "NiSi", "note": "In its lowest form the guest has taken a host atom's site, and pushed that atom out.", "r²SCAN": 0.58, "PBEsol": 0.78, "RPBE": 0.48, "optB86b-vdW": 0.64}, {"member": "NiSi₂", "note": "In its lowest form the guest has taken a host atom's site, and pushed that atom out.", "r²SCAN": 0.19, "PBEsol": 0.14, "RPBE": 0.23, "optB86b-vdW": 0.32}, {"member": "Ni₂Si", "note": "In its lowest form the guest has taken a host atom's site, and pushed that atom out.", "r²SCAN": 3.13, "PBEsol": 3.25, "RPBE": 2.76, "optB86b-vdW": 2.97}, {"member": "Ni₃Si", "note": "In its lowest form the guest has taken a host atom's site, and pushed that atom out.", "r²SCAN": 4.43, "PBEsol": 4.47, "RPBE": 3.84, "optB86b-vdW": 4.09}, {"member": "ZrSi₂", "r²SCAN": -1.02, "PBEsol": -0.67, "RPBE": -0.78, "optB86b-vdW": -0.63}, {"member": "NbSi₂", "r²SCAN": 2.43, "PBEsol": 2.64, "RPBE": 2.37, "optB86b-vdW": 2.43}, {"member": "MoSi₂", "note": "Its own record lists a doubt.", "r²SCAN": 5.5, "PBEsol": 5.45, "RPBE": 5.02, "optB86b-vdW": 5.08}, {"member": "Mo₃Si", "r²SCAN": 6.01, "PBEsol": 6.01, "RPBE": 5.51, "optB86b-vdW": 5.73}, {"member": "RhSi", "note": "In its lowest form the guest has taken a host atom's site, and pushed that atom out.", "r²SCAN": 3.09, "PBEsol": 3.19, "RPBE": 2.85, "optB86b-vdW": 2.95}, {"member": "Pd₂Si", "note": "In its lowest form the guest has taken a host atom's site, and pushed that atom out.", "r²SCAN": 0.9, "PBEsol": 1.32, "RPBE": 0.86, "optB86b-vdW": 1.12}, {"member": "TaSi₂", "r²SCAN": 2.75, "PBEsol": 2.85, "RPBE": 2.54, "optB86b-vdW": 2.65}, {"member": "WSi₂", "note": "Its own record lists a doubt.", "r²SCAN": 5.49, "PBEsol": 5.37, "RPBE": 4.93, "optB86b-vdW": 5.02}, {"member": "IrSi", "r²SCAN": 2.3, "PBEsol": 2.34, "RPBE": 2.04, "optB86b-vdW": 2.07}]}, {"quantity": "the migration barrier as an interstitial, along the easiest direction, in eV", "methods_and_checks": [{"for": ["C49 TiSi₂", "TiSi", "TiSi₂", "Ti₅Si₃", "CoSi₂", "NiSi", "NiSi₂", "Ni₂Si", "Ni₃Si", "ZrSi₂", "NbSi₂", "MoSi₂", "Mo₃Si", "RhSi", "TaSi₂", "WSi₂", "IrSi"], "about": "Calculated in the DFT code at 0 K, at r²SCAN's structures, which began from a learned potential's search. The other methods are single points. Interstitials' barriers in compounds haven't been checked against measurements."}, {"for": ["VSi₂", "CoSi"], "about": "The other methods are single points. Interstitials' barriers in compounds haven't been checked against measurements."}], "members": [{"member": "C49 TiSi₂", "r²SCAN": 3.34, "PBEsol": 3.23, "RPBE": 3.12, "optB86b-vdW": 3.2}, {"member": "TiSi", "r²SCAN": 1.24, "PBEsol": 1.17, "RPBE": 1.18, "optB86b-vdW": 1.13}, {"member": "TiSi₂", "r²SCAN": 0.4, "PBEsol": 0.36, "RPBE": 0.41, "optB86b-vdW": 0.39}, {"member": "Ti₅Si₃", "r²SCAN": 0.45, "PBEsol": 0.42, "RPBE": 0.38, "optB86b-vdW": 0.38}, {"member": "VSi₂"}, {"member": "CoSi"}, {"member": "CoSi₂", "r²SCAN": 2.6, "PBEsol": 2.69, "RPBE": 2.44, "optB86b-vdW": 2.56}, {"member": "NiSi", "note": "In its lowest form the guest has taken a host atom's site, and pushed that atom out.", "r²SCAN": 3.07, "PBEsol": 2.93, "RPBE": 2.72, "optB86b-vdW": 2.83}, {"member": "NiSi₂", "note": "In its lowest form the guest has taken a host atom's site, and pushed that atom out.", "r²SCAN": 3.97, "PBEsol": 3.69, "RPBE": 3.42, "optB86b-vdW": 3.5}, {"member": "Ni₂Si", "note": "In its lowest form the guest has taken a host atom's site, and pushed that atom out.", "r²SCAN": 1.93, "PBEsol": 1.93, "RPBE": 1.67, "optB86b-vdW": 1.78}, {"member": "Ni₃Si", "note": "In its lowest form the guest has taken a host atom's site, and pushed that atom out. Its own record lists a doubt.", "r²SCAN": 1.21, "PBEsol": 1.17, "RPBE": 0.95, "optB86b-vdW": 1.03}, {"member": "ZrSi₂", "r²SCAN": 3.73, "PBEsol": 3.49, "RPBE": 3.43, "optB86b-vdW": 3.52}, {"member": "NbSi₂", "r²SCAN": 1.71, "PBEsol": 1.73, "RPBE": 1.72, "optB86b-vdW": 1.75}, {"member": "MoSi₂", "note": "Its own record lists a doubt.", "r²SCAN": 2.14, "PBEsol": 2.18, "RPBE": 2.14, "optB86b-vdW": 2.17}, {"member": "Mo₃Si", "r²SCAN": 1.52, "PBEsol": 1.57, "RPBE": 1.49, "optB86b-vdW": 1.51}, {"member": "RhSi", "note": "In its lowest form the guest has taken a host atom's site, and pushed that atom out.", "r²SCAN": 1.28, "PBEsol": 1.32, "RPBE": 1.23, "optB86b-vdW": 1.31}, {"member": "TaSi₂", "r²SCAN": 2.1, "PBEsol": 2.0, "RPBE": 2.02, "optB86b-vdW": 2.04}, {"member": "WSi₂", "note": "Its own record lists a doubt.", "r²SCAN": 2.77, "PBEsol": 2.8, "RPBE": 2.76, "optB86b-vdW": 2.78}, {"member": "IrSi", "r²SCAN": 1.88, "PBEsol": 1.8, "RPBE": 1.84, "optB86b-vdW": 1.98}]}]}